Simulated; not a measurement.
{"material": "P6₃/mmc MoS₂(0001) on P6₃/m Ca₅P₃O₁₂F(0001)", "family": "junctions of semiconductors and insulators", "design": {"substrate": "Ca5P3O12F", "film": "MoS2", "fit": 1}, "method": "One abrupt interface between two stoichiometric slabs in vacuum, at 0 K, with the film strained to the substrate. Indices are on the axes of each space group's standard setting. Each crystal was relaxed beforehand in r²SCAN+rVV10 in VASP. The learned potential PET-MAD ranked its faces and endings, and with D3 chose the arrangement, and but for magnetic metals and some other magnets set the film's thinning and inner displacements and each slab's far face, which DFT holds as they are. r²SCAN+rVV10 in our DFT code (PAW, 480 eV, dipole correction) relaxed up to 6 Å on each side of the interface, and the same atoms of each slab alone, for up to three pairs of endings. The values are those of the pair with the highest work of separation less the cost of its two cuts, which is the potential's less what the bare slabs gain in DFT. Band edges are those of the unstrained bulk crystals in HSE06, plus any spin–orbit shift from r²SCAN in VASP, lined up by the atoms' potentials in each slab's middle, and followed to the interface along any field there.", "check_against_measurements": {"summary": "The valence offsets were compared with published measurements on 103 pairs, whatever face was measured, and the conduction offsets on 40, many of them derived from measured gaps. They were 0.91 and 0.93 eV off (root mean square). Half of the valence offsets were within 0.38 eV, but 19 missed by over 1 eV, and the worst by 3.9 eV. Sorted afterwards, those with a face that is said to be made neutral by a partly filled plane, or with a warning of a field, did no better than predicting no change, and those with a gap of over 6 eV were about 1.2 eV off. The work and the dipole are unchecked. About a fifth of the library was added after this comparison: most of its magnets, ordered alloys and semimetals, every crystal of over 24 atoms, and those with Pr, Nd or a noble gas.", "properties": {"valence offset": {"bar": "missed, with a mean error in a change of 0.92 eV, against a bar of 0.35 and 1.76 for predicting no change", "least_change_taken_as_resolved": "0.95 eV"}, "conduction offset": {"bar": "missed, with a mean error in a change of 0.70 eV, against a bar of 0.35 and 1.42 for predicting no change", "least_change_taken_as_resolved": "0.95 eV"}}}, "warnings": ["Only those faces of Ca₅P₃O₁₂F that have small cells were tried, so it may have one of lower energy.", "Nothing tests how far the two crystals would react in time, or whether this interface could be grown. Other faces, endings or oxygen contents can give very different values."], "caution": "Some of these results are doubtful; see the notes after them.", "substrate": {"formula": "Ca5P3O12F", "space_group": "P6_3/m", "lattice_lengths_A": [9.32, 9.32, 6.859], "face": "(0001)", "cells_in_the_ending": 1, "outer_planes_before_relaxing": "Ca, O₃ at 0.5 Å, Ca₃P₃O₆F at 1.7 Å, O₃ at 3.0 Å (the cut goes through a plane of Ca₂, and leaves it partly filled, with Ca)", "on_the_relaxed_bare_face": "each element's outermost atom lies at a depth of 0.0 Å for Ca, 0.2 Å for O, 1.3 Å for F and 1.4 Å for P", "hse06_gap_eV": 7.54, "r2scan_rvv10_gap_without_spin_orbit_coupling_eV": 6.38, "spin_orbit_coupling_included": false, "bare_ionisation_energy_eV": 7.17, "bare_electron_affinity_eV": -0.38}, "film": {"formula": "MoS2", "space_group": "P6_3/mmc", "lattice_lengths_A": [3.175, 3.175, 12.402], "face": "(0001)", "cells_in_the_ending": 1, "outer_planes_before_relaxing": "S, Mo at 1.6 Å", "on_the_relaxed_bare_face": "each element's outermost atom lies at a depth of 0.0 Å for S and 1.6 Å for Mo", "note": "The lattice lengths are the unstrained crystal's, and the bare levels the strained film's.", "hse06_gap_eV": 1.45, "r2scan_rvv10_gap_without_spin_orbit_coupling_eV": 1.01, "spin_orbit_coupling_included": true, "bare_ionisation_energy_eV": 5.62, "bare_electron_affinity_eV": 4.18}, "fit": "9 cells of MoS₂(0001) on 1 of Ca₅P₃O₁₂F(0001), with [2-1-10] along [11-20], in 75.2 Å² and 234 atoms; the film is strained by −2.1% and −2.1% in the plane and +1.5% along its normal", "values": {"valence_offset_eV": 1.63, "conduction_offset_eV": -4.47, "work_of_separation_J_per_m2": 0.31, "shortest_distance_across_A": 2.99, "interface_dipole_eV": 0.09, "alignment": "straddling (type I), with the lower conduction edge in MoS₂ and the higher valence edge in MoS₂"}, "standard_errors": {}, "definitions": {"valence_offset_eV": "The film's valence edge less the substrate's.", "conduction_offset_eV": "The film's conduction edge less the substrate's.", "work_of_separation_J_per_m2": "The energy to part the interface into two relaxed slabs, with the film still strained.", "shortest_distance_across_A": "The shortest distance between an atom of the substrate and one of the film.", "interface_dipole_eV": "How far joining raises the film's levels against the substrate's, from where a common vacuum level puts them."}, "search": ["the learned potential PET-MAD, with D3's dispersion, relaxed 32 placings, and has a work of separation of 0.39 J/m² for this one", "Ca₅P₃O₁₂F ends, before relaxing and in one cell of its face, in Ca, O₃ at 0.5 Å, Ca₃P₃O₆F at 1.7 Å, O₃ at 3.0 Å (the cut goes through a plane of Ca₂, and leaves it partly filled, with Ca)", "MoS₂ ends, before relaxing and in one cell of its face, in S, Mo at 1.6 Å"], "other_endings": [], "bonding": "shortest distance across 2.99 Å (S–O, the film's atom first); contacts within 1.17 times their covalent radii and 0.7 Å of both atoms' shortest: S–Ca 4.0 per nm² at 3.05–3.09 Å", "structure": {"cell_A": [[9.32, 0.0, 0.0], [-4.66, 8.071, 0.0], [0.0, 0.0, 57.6]], "symbols": "Ca O O O Ca Ca Ca P P P O O O O O O F O O O Ca Ca O O O Ca Ca Ca P P P O O O O O O F O O O Ca Ca O O O Ca Ca Ca P P P O O O O O O F O O O Ca Ca O O O Ca Ca Ca P P P O O O O O O F O O O Ca Ca O O O Ca Ca Ca P P P O O O O O O F O O O Ca Ca O O O Ca Ca Ca P P P O O O O O O F O O O Ca S Mo S S Mo S S Mo S S Mo S S Mo S S Mo S S Mo S S Mo S S Mo S S Mo S S Mo S S Mo S S Mo S S Mo S S Mo S S Mo S S Mo S S Mo S S Mo S S Mo S S Mo S S Mo S S Mo S S Mo S S Mo S S Mo S S Mo S S Mo S S Mo S S Mo S S Mo S S Mo S S Mo S S Mo S S Mo S S Mo S", "substrate_atoms": 126, "positions_from_the_learned_potential_A": [[-0.0, 5.38, 6.66], [1.78, 7.11, 6.81], [0.6, 2.98, 6.8], [-2.39, 6.06, 6.8], [3.58, 6.06, 8.15], [2.27, 0.08, 8.15], [8.11, 1.94, 8.15], [-2.68, 5.19, 8.05], [1.51, 3.16, 8.04], [1.17, 7.8, 8.05], [2.84, 2.43, 7.95], [5.79, 1.25, 7.96], [5.34, 4.39, 7.96], [-0.25, 7.18, 8.21], [-1.43, 4.27, 8.22], [1.67, 4.7, 8.21], [9.32, 0.0, 7.92], [0.73, 2.65, 9.28], [-2.73, 6.12, 9.28], [1.99, 7.37, 9.29], [4.66, 2.69, 9.53], [0.0, 5.38, 9.87], [3.88, 5.35, 10.28], [7.36, 2.03, 10.28], [2.74, 0.69, 10.28], [1.09, 2.0, 11.5], [2.38, 8.01, 11.5], [-3.47, 6.12, 11.5], [7.32, 2.97, 11.49], [3.09, 4.85, 11.49], [3.57, 0.25, 11.49], [1.67, 5.43, 11.51], [-0.88, 6.8, 11.51], [-0.79, 3.91, 11.51], [4.92, 1.0, 11.45], [6.0, 3.76, 11.44], [3.06, 3.31, 11.45], [-4.66, 8.07, 11.52], [2.78, 0.69, 12.74], [3.87, 5.31, 12.74], [7.33, 2.06, 12.74], [0.0, 5.38, 13.21], [4.66, 2.69, 13.22], [1.88, 7.38, 13.69], [0.79, 2.76, 13.69], [-2.67, 6.01, 13.69], [3.57, 6.06, 14.93], [2.28, 0.06, 14.93], [8.13, 1.95, 14.93], [-2.66, 5.1, 14.93], [1.58, 3.22, 14.93], [1.09, 7.83, 14.93], [2.99, 2.63, 14.93], [5.54, 1.28, 14.93], [5.44, 4.16, 14.93], [-0.27, 7.09, 14.93], [-1.34, 4.3, 14.93], [1.61, 4.76, 14.93], [0.0, 0.0, 14.93], [0.79, 2.76, 16.17], [-2.67, 6.01, 16.17], [1.88, 7.38, 16.17], [4.66, 2.69, 16.64], [0.0, 5.38, 16.65], [3.87, 5.31, 17.12], [7.33, 2.06, 17.12], [2.78, 0.69, 17.12], [1.09, 2.01, 18.36], [2.38, 8.01, 18.36], [-3.47, 6.12, 18.36], [7.32, 2.97, 18.36], [3.08, 4.85, 18.36], [3.57, 0.24, 18.36], [1.67, 5.44, 18.36], [-0.88, 6.79, 18.36], [-0.78, 3.91, 18.36], [4.93, 0.98, 18.36], [6.0, 3.77, 18.36], [3.05, 3.31, 18.36], [0.0, 0.0, 18.36], [2.78, 0.69, 19.6], [3.87, 5.31, 19.6], [7.33, 2.06, 19.6], [0.0, 5.38, 20.07], [4.66, 2.69, 20.08], [1.88, 7.38, 20.55], [0.79, 2.76, 20.55], [-2.67, 6.01, 20.55], [3.57, 6.07, 21.8], [2.28, 0.06, 21.79], [8.13, 1.95, 21.79], [-2.66, 5.1, 21.79], [1.57, 3.22, 21.79], [1.08, 7.82, 21.79], [3.0, 2.65, 21.76], [5.54, 1.27, 21.78], [5.46, 4.15, 21.77], [-0.27, 7.07, 21.82], [-1.33, 4.32, 21.84], [1.6, 4.77, 21.82], [9.32, 0.01, 21.76], [0.79, 2.72, 23.01], [-2.72, 6.04, 23.01], [1.91, 7.38, 23.01], [4.65, 2.69, 23.45], [0.02, 5.38, 23.75], [3.93, 5.35, 23.96], [7.35, 1.98, 23.97], [2.74, 0.74, 23.95], [1.09, 2.01, 25.15], [2.38, 8.0, 25.16], [-3.45, 6.12, 25.16], [7.35, 2.88, 25.22], [3.16, 4.91, 25.23], [3.5, 0.27, 25.22], [1.82, 5.64, 25.31], [-1.12, 6.81, 25.27], [-0.67, 3.68, 25.29], [4.92, 0.9, 25.14], [6.1, 3.79, 25.12], [2.99, 3.37, 25.15], [-4.65, 8.06, 25.29], [2.8, 0.9, 26.43], [4.07, 5.18, 26.44], [7.13, 1.97, 26.44], [4.68, 2.69, 26.71], [1.59, 2.73, 50.94], [3.14, 3.62, 49.36], [1.59, 2.73, 47.79], [3.15, 3.62, 44.75], [1.6, 2.73, 43.17], [3.15, 3.62, 41.59], [1.6, 2.73, 38.45], [3.15, 3.62, 36.88], [1.6, 2.73, 35.3], [3.15, 3.63, 32.27], [1.59, 2.72, 30.71], [3.14, 3.62, 29.14], [4.7, 2.73, 50.94], [6.25, 3.62, 49.36], [4.7, 2.73, 47.79], [6.26, 3.62, 44.75], [4.7, 2.73, 43.17], [6.26, 3.62, 41.59], [4.7, 2.73, 38.45], [6.26, 3.62, 36.88], [4.7, 2.73, 35.3], [6.26, 3.63, 32.27], [4.7, 2.73, 30.71], [6.26, 3.64, 29.13], [-1.52, 2.73, 50.94], [0.04, 3.62, 49.36], [-1.52, 2.73, 47.79], [0.04, 3.62, 44.75], [-1.51, 2.73, 43.17], [0.04, 3.62, 41.59], [-1.51, 2.73, 38.45], [0.04, 3.62, 36.88], [-1.51, 2.73, 35.3], [0.04, 3.63, 32.27], [-1.5, 2.72, 30.7], [0.05, 3.62, 29.11], [3.14, 0.04, 50.94], [4.7, 0.93, 49.36], [3.14, 0.04, 47.79], [4.7, 0.93, 44.75], [3.15, 0.04, 43.17], [4.7, 0.93, 41.59], [3.15, 0.04, 38.45], [4.7, 0.93, 36.88], [3.15, 0.04, 35.3], [4.71, 0.94, 32.27], [3.14, 0.03, 30.7], [4.71, 0.93, 29.14], [6.25, 0.04, 50.94], [7.8, 0.93, 49.36], [6.25, 0.04, 47.79], [7.81, 0.93, 44.75], [6.26, 0.04, 43.17], [7.81, 0.93, 41.59], [6.26, 0.04, 38.45], [7.81, 0.93, 36.88], [6.26, 0.04, 35.3], [7.81, 0.94, 32.29], [6.27, 0.03, 30.71], [7.83, 0.92, 29.14], [0.04, 0.04, 50.94], [1.59, 0.93, 49.36], [0.04, 0.04, 47.79], [1.6, 0.93, 44.75], [0.04, 0.04, 43.17], [1.6, 0.93, 41.59], [0.04, 0.04, 38.45], [1.6, 0.93, 36.88], [0.04, 0.04, 35.3], [1.6, 0.94, 32.29], [0.05, 0.04, 30.73], [1.58, 0.93, 29.14], [0.04, 5.42, 50.94], [1.59, 6.31, 49.36], [0.04, 5.42, 47.79], [1.6, 6.31, 44.75], [0.04, 5.42, 43.17], [1.6, 6.31, 41.59], [0.04, 5.42, 38.45], [1.6, 6.31, 36.88], [0.04, 5.42, 35.3], [1.59, 6.31, 32.27], [0.04, 5.42, 30.69], [1.6, 6.32, 29.11], [3.14, 5.42, 50.94], [4.7, 6.31, 49.36], [3.14, 5.42, 47.79], [4.7, 6.31, 44.75], [3.15, 5.42, 43.17], [4.7, 6.31, 41.59], [3.15, 5.42, 38.45], [4.7, 6.31, 36.88], [3.15, 5.42, 35.3], [4.71, 6.31, 32.29], [3.15, 5.43, 30.7], [4.71, 6.34, 29.14], [-3.07, 5.42, 50.94], [-1.52, 6.31, 49.36], [-3.07, 5.42, 47.79], [-1.51, 6.31, 44.75], [-3.06, 5.42, 43.17], [-1.51, 6.31, 41.59], [-3.06, 5.42, 38.45], [-1.51, 6.31, 36.88], [-3.06, 5.42, 35.3], [-1.5, 6.32, 32.27], [-3.06, 5.43, 30.7], [-1.51, 6.32, 29.11]], "relaxed_positions_A": [[-0.0, 5.38, 6.66], [1.78, 7.11, 6.81], [0.6, 2.98, 6.8], [-2.39, 6.06, 6.8], [3.58, 6.06, 8.15], [2.27, 0.08, 8.15], [8.11, 1.94, 8.15], [-2.68, 5.19, 8.05], [1.51, 3.16, 8.04], [1.17, 7.8, 8.05], [2.84, 2.43, 7.95], [5.79, 1.25, 7.96], [5.34, 4.39, 7.96], [-0.25, 7.18, 8.21], [-1.43, 4.27, 8.22], [1.67, 4.7, 8.21], [9.32, 0.0, 7.92], [0.73, 2.65, 9.28], [-2.73, 6.12, 9.28], [1.99, 7.37, 9.29], [4.66, 2.69, 9.53], [0.0, 5.38, 9.87], [3.88, 5.35, 10.28], [7.36, 2.03, 10.28], [2.74, 0.69, 10.28], [1.09, 2.0, 11.5], [2.38, 8.01, 11.5], [-3.47, 6.12, 11.5], [7.32, 2.97, 11.49], [3.09, 4.85, 11.49], [3.57, 0.25, 11.49], [1.67, 5.43, 11.51], [-0.88, 6.8, 11.51], [-0.79, 3.91, 11.51], [4.92, 1.0, 11.45], [6.0, 3.76, 11.44], [3.06, 3.31, 11.45], [-4.66, 8.07, 11.52], [2.78, 0.69, 12.74], [3.87, 5.31, 12.74], [7.33, 2.06, 12.74], [0.0, 5.38, 13.21], [4.66, 2.69, 13.22], [1.88, 7.38, 13.69], [0.79, 2.76, 13.69], [-2.67, 6.01, 13.69], [3.57, 6.06, 14.93], [2.28, 0.06, 14.93], [8.13, 1.95, 14.93], [-2.66, 5.1, 14.93], [1.58, 3.22, 14.93], [1.09, 7.83, 14.93], [2.99, 2.63, 14.93], [5.54, 1.28, 14.93], [5.44, 4.16, 14.93], [-0.27, 7.09, 14.93], [-1.34, 4.3, 14.93], [1.61, 4.76, 14.93], [0.0, 0.0, 14.93], [0.79, 2.76, 16.17], [-2.67, 6.01, 16.17], [1.88, 7.38, 16.17], [4.66, 2.69, 16.64], [0.0, 5.38, 16.65], [3.87, 5.31, 17.12], [7.33, 2.06, 17.12], [2.78, 0.69, 17.12], [1.09, 2.01, 18.36], [2.38, 8.01, 18.36], [-3.47, 6.12, 18.36], [7.32, 2.97, 18.36], [3.08, 4.85, 18.36], [3.57, 0.24, 18.36], [1.67, 5.44, 18.36], [-0.88, 6.79, 18.36], [-0.78, 3.91, 18.36], [4.93, 0.98, 18.36], [6.0, 3.77, 18.36], [3.05, 3.31, 18.36], [0.0, 0.0, 18.36], [2.78, 0.69, 19.6], [3.87, 5.31, 19.6], [7.33, 2.06, 19.6], [0.0, 5.38, 20.07], [4.66, 2.69, 20.08], [1.88, 7.38, 20.55], [0.79, 2.76, 20.55], [-2.67, 6.01, 20.55], [3.57, 6.07, 21.78], [2.28, 0.05, 21.78], [8.13, 1.95, 21.78], [-2.65, 5.1, 21.79], [1.57, 3.22, 21.79], [1.08, 7.82, 21.79], [3.0, 2.65, 21.78], [5.53, 1.27, 21.78], [5.45, 4.15, 21.78], [-0.26, 7.07, 21.83], [-1.33, 4.31, 21.84], [1.6, 4.76, 21.83], [9.32, 0.0, 21.78], [0.78, 2.73, 23.01], [-2.69, 6.04, 23.01], [1.91, 7.38, 23.01], [4.66, 2.69, 23.43], [0.01, 5.38, 23.73], [3.94, 5.39, 23.98], [7.37, 1.97, 23.98], [2.7, 0.72, 23.98], [1.09, 2.01, 25.14], [2.38, 8.0, 25.14], [-3.45, 6.13, 25.14], [7.35, 2.88, 25.23], [3.16, 4.92, 25.23], [3.49, 0.27, 25.23], [1.82, 5.64, 25.32], [-1.12, 6.82, 25.31], [-0.67, 3.69, 25.32], [4.91, 0.9, 25.11], [6.09, 3.79, 25.1], [3.0, 3.38, 25.11], [-4.65, 8.07, 25.36], [2.84, 0.94, 26.45], [4.07, 5.15, 26.46], [7.1, 1.99, 26.46], [4.67, 2.69, 26.67], [1.59, 2.72, 51.07], [3.14, 3.62, 49.49], [1.59, 2.72, 47.92], [3.15, 3.62, 44.87], [1.59, 2.72, 43.3], [3.15, 3.62, 41.72], [1.59, 2.72, 38.58], [3.15, 3.62, 37.0], [1.59, 2.72, 35.43], [3.14, 3.62, 32.3], [1.59, 2.72, 30.73], [3.13, 3.62, 29.15], [4.7, 2.72, 51.07], [6.25, 3.62, 49.49], [4.69, 2.72, 47.92], [6.25, 3.62, 44.87], [4.7, 2.72, 43.3], [6.25, 3.62, 41.72], [4.7, 2.72, 38.58], [6.25, 3.62, 37.0], [4.7, 2.72, 35.43], [6.25, 3.62, 32.3], [4.7, 2.72, 30.72], [6.26, 3.63, 29.15], [-1.52, 2.72, 51.07], [0.03, 3.62, 49.49], [-1.52, 2.72, 47.92], [0.04, 3.62, 44.87], [-1.51, 2.72, 43.3], [0.04, 3.62, 41.72], [-1.51, 2.72, 38.58], [0.04, 3.62, 37.0], [-1.51, 2.72, 35.43], [0.03, 3.62, 32.3], [-1.52, 2.72, 30.72], [0.04, 3.61, 29.13], [3.14, 0.03, 51.07], [4.69, 0.93, 49.49], [3.14, 0.03, 47.92], [4.7, 0.93, 44.87], [3.15, 0.03, 43.3], [4.7, 0.93, 41.72], [3.15, 0.03, 38.58], [4.7, 0.93, 37.0], [3.15, 0.03, 35.43], [4.7, 0.93, 32.3], [3.14, 0.03, 30.72], [4.7, 0.91, 29.15], [6.25, 0.03, 51.07], [7.8, 0.93, 49.49], [6.25, 0.03, 47.92], [7.81, 0.93, 44.87], [6.25, 0.03, 43.3], [7.81, 0.93, 41.72], [6.25, 0.03, 38.58], [7.81, 0.93, 37.0], [6.25, 0.03, 35.43], [7.8, 0.93, 32.32], [6.26, 0.03, 30.73], [7.82, 0.91, 29.16], [0.04, 0.03, 51.07], [1.59, 0.93, 49.49], [0.03, 0.03, 47.92], [1.59, 0.93, 44.87], [0.04, 0.03, 43.3], [1.59, 0.93, 41.72], [0.04, 0.03, 38.58], [1.59, 0.93, 37.0], [0.04, 0.03, 35.43], [1.6, 0.93, 32.32], [0.04, 0.03, 30.75], [1.57, 0.92, 29.16], [0.04, 5.41, 51.07], [1.59, 6.31, 49.49], [0.03, 5.41, 47.92], [1.59, 6.31, 44.87], [0.04, 5.41, 43.3], [1.59, 6.31, 41.72], [0.04, 5.41, 38.58], [1.59, 6.31, 37.0], [0.04, 5.41, 35.43], [1.59, 6.3, 32.29], [0.04, 5.41, 30.71], [1.6, 6.31, 29.13], [3.14, 5.41, 51.07], [4.69, 6.31, 49.49], [3.14, 5.41, 47.92], [4.7, 6.31, 44.87], [3.15, 5.41, 43.3], [4.7, 6.31, 41.72], [3.15, 5.41, 38.58], [4.7, 6.31, 37.0], [3.15, 5.41, 35.43], [4.7, 6.3, 32.31], [3.15, 5.41, 30.72], [4.7, 6.33, 29.16], [-3.07, 5.41, 51.07], [-1.52, 6.31, 49.49], [-3.07, 5.41, 47.92], [-1.51, 6.31, 44.87], [-3.07, 5.41, 43.3], [-1.51, 6.31, 41.72], [-3.07, 5.41, 38.58], [-1.51, 6.31, 37.0], [-3.07, 5.41, 35.43], [-1.51, 6.31, 32.3], [-3.07, 5.42, 30.73], [-1.52, 6.31, 29.13]], "largest_force_eV_per_A": 0.042}, "notes_on_the_results": {"warnings": ["Ca₅P₃O₁₂F's bare levels, and so the dipole, are those of its partly filled plane, and may be far from a real surface's. So may the line-up, where the crystals hardly bond."]}, "run_times": ["structure search with the learned potential PET-MAD and D3 (234 atoms): 596 s on 16 vCPUs (AMD EPYC).", "r²SCAN+rVV10 potentials and edges of a bulk crystal in our DFT code, 2 runs (6 to 42 atoms): 5 to 20 s each on 16 vCPUs (AMD EPYC, Intel Xeon).", "HSE06 band edges of a bulk crystal in our DFT code (42 atoms): 17 s on 60 vCPUs (AMD EPYC).", "HSE06 band edges of a bulk crystal in our DFT code (6 atoms): 6 s on 16 vCPUs (AMD EPYC).", "r²SCAN+rVV10 relaxation of a slab in our DFT code, 3 runs (108 to 234 atoms): 41 to 717 s each on 16 vCPUs (AMD EPYC, Intel Xeon).", "r²SCAN+rVV10 single point of a slab in our DFT code (234 atoms): 552 s on 60 vCPUs (Intel Xeon).", "r²SCAN+rVV10 single point of a slab in our DFT code, 2 runs (108 to 126 atoms): 239 to 265 s each on 16 vCPUs (AMD EPYC)."]}